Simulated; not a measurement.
{"formula": "HfNi4B4", "space_group": "P4_2/nmc", "property": "plasma frequency and Fermi velocity", "method": {"name": "r²SCAN", "program": "The DFT code and BoltzTraP2 26.3.1", "known_error": "In our tests on 28 metals, its plasma frequencies missed the measured ones by 13% in the median and were mostly too high, most of all in the magnets Fe and FeSn, at 1.7 and 2.6 times the measured."}, "notes": ["BoltzTraP2 interpolated the bands from 126 irreducible k-points. The sums over the Fermi surface are at 300 K, without spin–orbit coupling. The plasma frequency is Drude's, unscreened. All electrons are taken to have one mean free path λ, which isn't calculated. Correlations that make electrons heavier are left out."], "structure": {"origin_choice": 2, "cell": {"a": 4.942, "c": 6.857}, "sites": [["Hf", "2a", 0.75, 0.25, 0.75], ["Ni", "8g", 0.25, 0.4968, 0.616], ["B", "8g", 0.25, 0.0763, 0.9107]], "relaxed_in": "r²SCAN", "starting_structure": "a guess, made by putting other elements into a known structure and scaling its cell"}, "values": {"plasma_frequency_eV": 4.05, "rms_fermi_velocity_1e5_m_per_s": 3.62, "resistivity_times_mean_free_path_1e-16_ohm_m2": 11.8, "lowest_plasma_frequency_eV": 3.63, "highest_plasma_frequency_eV": 4.24, "resistivity_times_mean_free_path_along_best_axis_1e-16_ohm_m2": 11.1, "resistivity_times_mean_free_path_along_worst_axis_1e-16_ohm_m2": 13.4}, "ground_state": {"method": "r²SCAN", "program": "dft", "energy_above_hull_meV_per_atom": 123, "magnetic_order": "none"}, "notes_on_the_results": {"notes": ["The plasma frequency is 4.24 eV in the ab plane and 3.63 along c, with a root mean square of 4.05. On their own k-mesh, these sums have 0.45 states per eV and atom at the Fermi level.", "The resistivity times λ is 11.1 × 10⁻¹⁶ Ω m² in the ab plane and 13.4 along c, with a harmonic mean of 11.8."]}, "run_times": {"this_property": ["r²SCAN single point with band energies, 3 runs (18 atoms, 256 k-points): from 14 s (bands at 60 k-points) to 43 s (bands at 320 k-points) on 16 vCPUs (Intel Xeon), summing to 75 s.", "BoltzTraP2, band interpolation and Boltzmann transport, 2 runs (18 atoms, 8 bands): 4 s (60 irreducible k-points) and 4 s (126 irreducible k-points) on 4 vCPUs (AMD EPYC).", "Together these used 21 vCPU-minutes."]}}